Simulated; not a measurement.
{"series": "Local modes of v_C–H_i in 4H-SiC, by charge", "what_changes": "the charge", "about": "These values are gathered from the members' own records, and the series may have further members that aren't given here. A pair of members is compared in the methods that have both. The methods disagree on it if two put it in opposite orders, each by more than any stated margin, and it's otherwise too close to tell if one is within that margin. Signs are counted likewise. A percentage is null where the mean size is within the margin. Agreement between methods doesn't show that they're right.", "quantities": [{"quantity": "the harmonic wavenumber of the highest local vibrational mode of the defect's light atoms and their neighbours, in cm⁻¹", "methods_and_checks": ["Plane-wave PAW DFT in VASP, by finite displacements, in cells of 64 to 224 sites. Each method relaxes the defect itself, on one fixed lattice. A mode counts as local only outside the host's phonon bands, so a defect with none may still vibrate faster than one whose mode lies in a gap between them. Another method's value is for the mode that is highest in r²SCAN, though it may not be that method's own highest. It's r²SCAN's value times their ratio, which may be from a smaller cell or fewer k-points. A small v is a vacancy. For modes of H, r²SCAN passed a check against 43 measured lines, mostly stretches, in Si, Ge, III–V and II–VI compounds and oxides. Taking the anharmonic fundamental where one is given, it was 3.3% off on average and 12% at worst, and its changes between defects in one host were 15% off, with the right sign in all 61 that were over 3%. Ten of those stretches have only a harmonic value, which was 5% too high on average. With the same anharmonic shifts, HSE06 was about 4% off (mostly too high), PBEsol 6% (mostly too low) and RPBE 3%."], "members": [{"member": "-1", "note": "In r²SCAN it lies 75% above the host's phonon bands. The light atom with the largest share is H (97%), which is nearest to Si at 1.59 Å and Si at 1.64 Å.", "r²SCAN": 1678.0, "HSE06": 1482.0, "PBEsol": 1629.0, "RPBE": 1643.0}, {"member": "0", "note": "In r²SCAN it lies 47% above the host's phonon bands. The light atom with the largest share is H (95%), which is nearest to Si at 1.59 Å and Si at 1.69 Å.", "r²SCAN": 1402.0, "HSE06": 1370.0, "PBEsol": 1475.0, "RPBE": 1453.0}, {"member": "+1", "note": "In r²SCAN it lies 70% above the host's phonon bands. The light atom with the largest share is H (95%), which is nearest to Si at 1.57 Å and Si at 1.74 Å. It's sensitive to the cell's size.", "r²SCAN": 1622.0, "PBEsol": 1637.0, "RPBE": 1637.0}, {"member": "+3", "note": "In r²SCAN it lies 4% above the host's phonon bands, but so near them that the longest longitudinal optical waves, which the cell lacks, may reach it. The light atom with the largest share is H (65%), which is nearest to Si at 1.77 Å and Si at 2.11 Å.", "r²SCAN": 990.0, "HSE06": 1048.0}], "agreement": {"margin": 10.0, "all methods": {"on_each_member's_sign": {"agree": 4, "disagree": 0}, "on_each_pair's_order": {"agree": 4, "disagree": 0, "too_close_to_tell": 1}}, "HSE06 against r²SCAN": {"on_each_member's_sign": {"agree": 3, "disagree": 0}, "on_each_pair's_order": {"agree": 3, "disagree": 0}, "mean_difference": -56.7, "mean_absolute_difference_as_percent_of_the_mean_size": 7.0, "mean_absolute_difference_in_changes_between_members_as_percent_of_their_mean_size": 36.9}, "PBEsol against r²SCAN": {"on_each_member's_sign": {"agree": 3, "disagree": 0}, "on_each_pair's_order": {"agree": 2, "disagree": 0, "too_close_to_tell": 1}, "mean_difference": 13.0, "mean_absolute_difference_as_percent_of_the_mean_size": 2.9, "mean_absolute_difference_in_changes_between_members_as_percent_of_their_mean_size": 44.2}, "RPBE against r²SCAN": {"on_each_member's_sign": {"agree": 3, "disagree": 0}, "on_each_pair's_order": {"agree": 2, "disagree": 0, "too_close_to_tell": 1}, "mean_difference": 10.3, "mean_absolute_difference_as_percent_of_the_mean_size": 2.1, "mean_absolute_difference_in_changes_between_members_as_percent_of_their_mean_size": 31.2}}}]}